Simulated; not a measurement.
{"formula": "TaMo4Se10", "space_group": "P1", "property": "plasma frequency and Fermi velocity", "method": {"name": "r²SCAN+rVV10", "program": "The DFT code and BoltzTraP2 26.3.1", "known_error": "In our tests on 28 metals, its plasma frequencies missed the measured ones by 13% in the median and were mostly too high, most of all in the magnets Fe and FeSn, at 1.7 and 2.6 times the measured."}, "notes": ["BoltzTraP2 interpolated the bands from 974 irreducible k-points. The sums over the Fermi surface are at 300 K, without spin–orbit coupling. The plasma frequency is Drude's, unscreened. All electrons are taken to have one mean free path λ, which isn't calculated. Correlations that make electrons heavier are left out."], "values": {"plasma_frequency_eV": 1.63, "rms_fermi_velocity_1e5_m_per_s": 2.57, "resistivity_times_mean_free_path_1e-16_ohm_m2": 51.2, "lowest_plasma_frequency_eV": 1.29, "highest_plasma_frequency_eV": 2.14, "resistivity_times_mean_free_path_along_best_axis_1e-16_ohm_m2": 30.2, "resistivity_times_mean_free_path_along_worst_axis_1e-16_ohm_m2": 95.2}, "structure": {"cell": {"a": 5.797, "b": 6.688, "c": 8.858, "alpha": 100.91, "beta": 109.1, "gamma": 98.3}, "sites": [["Ta", "1a", 0, 0, 0], ["Mo", "1a", 0.1983, -0.0003, 0.4033], ["Mo", "1a", 0.397, 0, 0.7975], ["Mo", "1a", 0.5999, -0.0003, 0.2025], ["Mo", "1a", 0.795, -0.0001, 0.5968], ["Se", "1a", 0.0612, 0.7436, 0.5495], ["Se", "1a", 0.1979, 0.2559, 0.6517], ["Se", "1a", 0.2688, 0.7418, 0.9485], ["Se", "1a", 0.4061, 0.2575, 0.0517], ["Se", "1a", 0.4607, 0.7434, 0.3481], ["Se", "1a", 0.5973, 0.2557, 0.4505], ["Se", "1a", 0.6592, 0.742, 0.7449], ["Se", "1a", 0.7969, 0.2576, 0.8481], ["Se", "1a", 0.8634, 0.7419, 0.152], ["Se", "1a", 1.0006, 0.2575, 0.2552]], "relaxed_in": "r²SCAN+rVV10", "starting_structure": "a guess, made by putting other elements into another crystal's structure, and relaxing or resizing it with learned potentials"}, "ground_state": {"method": "r²SCAN+rVV10", "program": "dft", "energy_above_hull_meV_per_atom": 6, "magnetic_order": "none"}, "notes_on_the_results": {"notes": ["The plasma frequency is 2.14 eV along a, 1.33 at 2° from the normal to the ab plane and 1.29 at 9° from b, with a root mean square of 1.63. On their own k-mesh, these sums have 0.32 states per eV and atom at the Fermi level.", "The resistivity times λ is 30.2 × 10⁻¹⁶ Ω m² along a, 66.8 at 14° from the normal to the ab plane and 95.2 normal to the ac plane, with a harmonic mean of 51.2.", "The remaining notes are on the crystal's structure and ground state.", "The ground state's Fermi level lies about 0.6 eV below a gap of about 0.8 eV, with 1 hole between them for every 15 atoms."]}, "run_times": {"this_property": ["r²SCAN+rVV10 single point with band energies, 5 runs (15 atoms, 168 k-points): from 64 s (bands at 320 k-points) to 2.9 min (bands at 974 k-points) on 16 vCPUs (AMD EPYC), summing to 7.6 min.", "BoltzTraP2, band interpolation and Boltzmann transport, 3 runs (15 atoms, 4 bands): from 2 s (136 irreducible k-points) to 4 s (974 irreducible k-points) on 4 vCPUs (AMD EPYC), summing to 8 s.", "Together these used 2.0 vCPU-hours."]}}